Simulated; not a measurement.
{"material": "amorphous Al₅₀Si₂₉La₂₁ oxide", "family": "silicate, aluminate and oxynitride glasses", "design": {"Al": 50, "Mg": 0, "Sr": 0, "La": 21, "Y": 0, "Sc": 0, "Ta": 0, "Ti": 0, "nitrogen": 0}, "nominal_atomic_percent": {"Al": 18.9, "Si": 10.96, "La": 7.94, "O": 62.19}, "method": "One small cell of this glass, which a learned potential quenched from the melt. r²SCAN in the DFT code relaxed the atoms without spin, in a cell whose volume the potential had set, and HSE06 was run on the result. A gap lies between a cell's highest filled and lowest empty levels at Γ, so tail and defect states count. The formation energy is from the elements' crystals and O₂ and N₂ molecules, with no correction. The quench is many orders of magnitude faster than any real melt's, and the glass has no hydrogen or pores, so a deposited film may be denser or lighter. This composition may crystallise or unmix when it is really melted.", "check_against_measurements": "None of these values has been checked against measurements.", "atoms_in_the_cell": {"Al": 15, "La": 7, "O": 51, "Si": 9}, "shows_crystalline_order": false, "formation_energy_ev_per_atom": -3.222, "r2scan_gap_ev": 4.23, "hse06_gap_ev": 5.333, "relaxation": {"converged": true, "steps": 8, "energy_change_ev": -0.146, "largest_force_left_ev_per_angstrom": 0.032}, "structure_from_the_learned_potential": {"cubic_cell_side_angstrom": 10.378, "positions_angstrom": {"Al": [[9.227, 5.699, 8.226], [1.936, 4.285, 8.128], [8.654, 0.817, 9.82], [5.45, 10.2, 0.453], [7.212, 5.912, 3.51], [5.669, 8.698, 6.036], [9.99, 5.701, 4.973], [5.507, 1.405, 5.176], [8.43, 6.149, 0.602], [8.61, 7.733, 5.798], [5.988, 5.36, 9.093], [3.162, 1.655, 7.18], [7.973, 9.491, 1.576], [10.09, 8.231, 0.121], [4.311, 2.741, 9.791]], "La": [[3.51, 8.258, 8.929], [9.394, 2.507, 7.179], [2.494, 3.447, 4.401], [7.183, 2.968, 1.375], [4.384, 5.856, 1.604], [2.069, 9.803, 1.962], [0.749, 3.261, 0.621]], "O": [[2.898, 5.726, 7.739], [0.762, 9.999, 3.755], [1.562, 1.067, 0.101], [9.316, 9.276, 5.526], [7.073, 7.874, 6.493], [5.798, 0.116, 6.533], [6.063, 9.221, 1.883], [5.621, 9.835, 9.037], [4.798, 1.639, 0.821], [7.709, 5.512, 9.421], [9.704, 6.854, 9.503], [6.44, 2.651, 6.081], [6.619, 4.938, 4.814], [8.031, 4.442, 7.136], [0.833, 5.988, 3.751], [5.526, 3.945, 10.029], [5.887, 7.017, 3.296], [10.101, 3.926, 5.147], [2.755, 3.478, 9.504], [9.011, 2.464, 0.025], [4.942, 6.597, 9.769], [4.394, 3.665, 2.455], [9.695, 6.484, 6.587], [7.212, 5.369, 1.799], [9.428, 9.885, 0.4], [0.577, 2.812, 2.962], [3.822, 9.511, 0.372], [7.188, 0.49, 0.553], [5.497, 5.083, 7.265], [2.988, 1.504, 2.811], [7.52, 1.206, 8.366], [2.368, 0.302, 7.99], [3.829, 1.715, 5.579], [9.867, 5.353, 1.444], [5.269, 9.304, 4.451], [3.718, 8.058, 2.605], [1.173, 8.986, 9.561], [2.081, 5.275, 1.59], [8.622, 6.636, 4.304], [3.691, 5.217, 5.252], [0.18, 4.421, 8.42], [8.385, 7.82, 1.118], [8.32, 3.208, 3.281], [2.0, 2.975, 6.939], [9.585, 1.437, 4.863], [5.641, 1.566, 3.395], [8.521, 10.107, 3.114], [10.127, 0.753, 8.584], [4.405, 7.544, 6.645], [0.777, 7.65, 1.509], [4.716, 1.784, 8.299]], "Si": [[1.191, 0.206, 9.156], [5.207, 8.469, 3.087], [9.647, 10.206, 4.264], [6.672, 4.251, 6.234], [6.015, 0.685, 8.065], [4.088, 5.916, 6.62], [0.787, 6.129, 2.116], [4.424, 2.047, 2.431], [9.695, 2.827, 3.945]]}}, "structure_relaxed_by_dft": {"cubic_cell_side_angstrom": 10.378, "positions_angstrom": {"Al": [[9.239, 5.698, 8.218], [1.943, 4.27, 8.105], [8.668, 0.827, 9.857], [5.447, 10.166, 0.446], [7.225, 5.924, 3.512], [5.697, 8.66, 6.036], [10.001, 5.715, 4.951], [5.515, 1.321, 5.144], [8.414, 6.157, 0.595], [8.617, 7.738, 5.798], [5.981, 5.353, 9.093], [3.176, 1.641, 7.175], [7.968, 9.495, 1.581], [10.075, 8.241, 0.121], [4.321, 2.737, 9.782]], "La": [[3.47, 8.263, 8.932], [9.353, 2.468, 7.146], [2.51, 3.421, 4.411], [7.181, 2.959, 1.419], [4.407, 5.894, 1.639], [2.026, 9.771, 1.993], [0.762, 3.261, 0.641]], "O": [[2.892, 5.718, 7.709], [0.702, 10.034, 3.764], [1.57, 1.071, 0.133], [9.242, 9.322, 5.549], [7.08, 7.808, 6.499], [5.84, 0.084, 6.553], [6.046, 9.217, 1.89], [5.625, 9.828, 9.033], [4.784, 1.616, 0.809], [7.709, 5.514, 9.406], [9.713, 6.863, 9.483], [6.444, 2.624, 6.035], [6.611, 4.934, 4.803], [8.024, 4.419, 7.106], [0.83, 5.97, 3.718], [5.549, 3.924, 10.024], [5.907, 7.057, 3.359], [10.134, 3.942, 5.166], [2.762, 3.463, 9.479], [9.0, 2.469, 0.097], [4.917, 6.57, 9.782], [4.37, 3.652, 2.445], [9.708, 6.486, 6.573], [7.164, 5.393, 1.789], [9.44, 9.9, 0.437], [0.615, 2.801, 2.988], [3.821, 9.458, 0.352], [7.181, 0.477, 0.551], [5.493, 5.065, 7.255], [3.017, 1.457, 2.847], [7.519, 1.219, 8.391], [2.366, 0.327, 8.017], [3.843, 1.647, 5.572], [9.858, 5.355, 1.406], [5.313, 9.368, 4.471], [3.723, 8.088, 2.659], [1.159, 9.007, 9.554], [2.079, 5.294, 1.552], [8.637, 6.656, 4.293], [3.705, 5.219, 5.23], [0.178, 4.384, 8.4], [8.391, 7.826, 1.109], [8.373, 3.318, 3.27], [2.046, 2.983, 6.896], [9.53, 1.481, 4.86], [5.667, 1.592, 3.371], [8.46, 10.134, 3.128], [10.139, 0.801, 8.615], [4.41, 7.538, 6.643], [0.772, 7.656, 1.5], [4.726, 1.784, 8.282]], "Si": [[1.195, 0.229, 9.184], [5.214, 8.492, 3.114], [9.593, 10.232, 4.269], [6.663, 4.232, 6.21], [6.028, 0.677, 8.073], [4.085, 5.916, 6.598], [0.775, 6.13, 2.087], [4.422, 2.034, 2.417], [9.712, 2.868, 3.952]]}}, "run_times": ["a learned potential's quench at 7 K/ps in LAMMPS, 4 melts to a run, 4 runs (402 atoms): 4,050 to 4,095 s each on 4 vCPUs (AMD EPYC).", "a learned potential's quench of 6 small cells in LAMMPS (82 atoms): 236 s on 4 vCPUs (AMD EPYC).", "r²SCAN relaxation, 6 runs (82 atoms): 30 to 54 s each on 16 vCPUs (Intel Xeon).", "r²SCAN single point, 6 runs (82 atoms): 5 to 12 s each on 16 vCPUs (AMD EPYC, Intel Xeon).", "HSE06 single point, 6 runs (82 atoms): 12 to 36 s each on 16 vCPUs (AMD EPYC, Intel Xeon)."]}